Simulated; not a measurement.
{"material": "F-43m GaSb(110) on F-43m ZrCoBi(110)", "family": "junctions of semiconductors and insulators", "design": {"substrate": "ZrCoBi", "film": "GaSb", "fit": 1}, "method": "One abrupt interface between two stoichiometric slabs in vacuum, at 0 K, with the film strained to the substrate. Indices are on the axes of each space group's standard setting. Each crystal was relaxed beforehand in r²SCAN+rVV10 in VASP. The learned potential PET-MAD ranked its faces and endings, and with D3 chose the arrangement, and but for magnetic metals and some other magnets set the film's thinning and inner displacements and each slab's far face, which DFT holds as they are. r²SCAN+rVV10 in our DFT code (PAW, 480 eV, dipole correction) relaxed up to 6 Å on each side of the interface, and the same atoms of each slab alone, for up to three pairs of endings. The values are those of the pair with the highest work of separation less the cost of its two cuts, which is the potential's less what the bare slabs gain in DFT. Band edges are those of the unstrained bulk crystals in HSE06, plus any spin–orbit shift from r²SCAN in VASP, lined up by the atoms' potentials in each slab's middle, and followed to the interface along any field there.", "check_against_measurements": {"summary": "The valence offsets were compared with published measurements on 103 pairs, whatever face was measured, and the conduction offsets on 40, many of them derived from measured gaps. They were 0.91 and 0.93 eV off (root mean square). Half of the valence offsets were within 0.38 eV, but 19 missed by over 1 eV, and the worst by 3.9 eV. Sorted afterwards, those with a face that is said to be made neutral by a partly filled plane, or with a warning of a field, did no better than predicting no change, and those with a gap of over 6 eV were about 1.2 eV off. The work and the dipole are unchecked. About a fifth of the library was added after this comparison: most of its magnets, ordered alloys and semimetals, every crystal of over 24 atoms, and those with Pr, Nd or a noble gas.", "properties": {"valence offset": {"bar": "missed, with a mean error in a change of 0.92 eV, against a bar of 0.35 and 1.76 for predicting no change", "least_change_taken_as_resolved": "0.95 eV"}, "conduction offset": {"bar": "missed, with a mean error in a change of 0.70 eV, against a bar of 0.35 and 1.42 for predicting no change", "least_change_taken_as_resolved": "0.95 eV"}}}, "known_limit": "Our DFT code often warns that a k-mesh, which is shifted off Γ, lacks the crystal's symmetry. For 107 bulk crystals with that warning, the HSE06 gaps were within 0.1 eV of VASP's. Its effect on the slabs is untested.", "warnings": ["Nothing tests how far the two crystals would react in time, or whether this interface could be grown. Other faces, endings or oxygen contents can give very different values."], "caution": "Some of these results are doubtful; see the notes after them.", "substrate": {"formula": "ZrCoBi", "space_group": "F-43m", "lattice_lengths_A": [6.167, 6.167, 6.167], "face": "(110)", "cells_in_the_ending": 1, "outer_planes_before_relaxing": "ZrCoBi, ZrCoBi at 2.2 Å", "on_the_relaxed_bare_face": "each element's outermost atom lies at a depth of 0.0 Å for Bi, 0.4 Å for Zr and 0.5 Å for Co", "hse06_gap_eV": 1.3, "r2scan_rvv10_gap_without_spin_orbit_coupling_eV": 1.14, "spin_orbit_coupling_included": true, "bare_ionisation_energy_eV": 4.5, "bare_electron_affinity_eV": 3.2}, "film": {"formula": "GaSb", "space_group": "F-43m", "lattice_lengths_A": [6.11, 6.11, 6.11], "face": "(110)", "cells_in_the_ending": 1, "outer_planes_before_relaxing": "GaSb, GaSb at 2.2 Å", "on_the_relaxed_bare_face": "each element's outermost atom lies at a depth of 0.0 Å for Sb and 0.8 Å for Ga", "note": "The lattice lengths are the unstrained crystal's, and the bare levels the strained film's.", "hse06_gap_eV": 0.61, "r2scan_rvv10_gap_without_spin_orbit_coupling_eV": 0.49, "spin_orbit_coupling_included": true, "bare_ionisation_energy_eV": 4.59, "bare_electron_affinity_eV": 3.97}, "fit": "1 cell of GaSb(110) on 1 of ZrCoBi(110), with [1-10] along [1-10], in 26.9 Å² and 55 atoms; the film is strained by +0.9% and +0.9% in the plane and −0.5% along its normal", "values": {"valence_offset_eV": 0.23, "conduction_offset_eV": -0.45, "work_of_separation_J_per_m2": 2.15, "shortest_distance_across_A": 2.51, "interface_dipole_eV": 0.32, "alignment": "straddling (type I), with the lower conduction edge in GaSb and the higher valence edge in GaSb"}, "standard_errors": {}, "definitions": {"valence_offset_eV": "The film's valence edge less the substrate's.", "conduction_offset_eV": "The film's conduction edge less the substrate's.", "work_of_separation_J_per_m2": "The energy to part the interface into two relaxed slabs, with the film still strained.", "shortest_distance_across_A": "The shortest distance between an atom of the substrate and one of the film.", "interface_dipole_eV": "How far joining raises the film's levels against the substrate's, from where a common vacuum level puts them."}, "search": ["the learned potential PET-MAD, with D3's dispersion, relaxed 32 placings, and has a work of separation of 2.14 J/m² for this one", "ZrCoBi ends, before relaxing and in one cell of its face, in ZrCoBi, ZrCoBi at 2.2 Å", "GaSb ends, before relaxing and in one cell of its face, in GaSb, GaSb at 2.2 Å"], "other_endings": [], "bonding": "shortest distance across 2.51 Å (Sb–Co, the film's atom first); contacts within 1.17 times their covalent radii and 0.7 Å of both atoms' shortest: Sb–Co 3.7 per nm² at 2.51 Å, Ga–Zr 3.7 per nm² at 2.79 Å, Ga–Bi 3.7 per nm² at 2.83 Å, Sb–Zr 7.4 per nm² at 3.09 Å", "structure": {"cell_A": [[4.361, 0.0, 0.0], [0.0, 6.167, 0.0], [0.0, 0.0, 60.48]], "symbols": "Zr Co Bi Zr Co Bi Zr Co Bi Zr Co Bi Zr Co Bi Zr Co Bi Zr Co Bi Zr Co Bi Zr Co Bi Zr Co Bi Zr Co Bi Ga Sb Ga Sb Ga Sb Ga Sb Ga Sb Ga Sb Ga Sb Ga Sb Ga Sb Ga Sb Ga Sb", "substrate_atoms": 33, "positions_from_the_learned_potential_A": [[4.36, 6.14, 7.64], [2.18, 4.61, 7.7], [4.36, 3.04, 7.27], [2.18, 3.11, 9.6], [4.36, 1.5, 9.64], [2.18, 0.03, 9.74], [0.0, 6.15, 11.87], [2.18, 4.62, 11.87], [4.36, 3.07, 11.82], [2.18, 3.08, 14.02], [0.0, 1.54, 14.02], [2.18, 0.0, 14.02], [0.0, 6.17, 16.2], [2.18, 4.63, 16.2], [0.0, 3.08, 16.2], [2.18, 3.08, 18.38], [0.0, 1.54, 18.38], [2.18, 0.0, 18.38], [0.0, 0.0, 20.56], [2.18, 4.63, 20.56], [0.0, 3.08, 20.56], [2.18, 3.08, 22.74], [0.0, 1.54, 22.74], [2.18, 0.0, 22.74], [0.0, 6.15, 24.9], [2.18, 4.62, 24.88], [4.36, 3.07, 24.92], [2.18, 3.07, 27.12], [0.0, 1.53, 27.1], [2.18, 0.0, 27.03], [0.0, 6.1, 29.19], [2.18, 4.65, 29.17], [4.36, 3.07, 29.31], [4.35, 0.87, 52.44], [2.17, 5.76, 53.21], [2.18, 4.43, 50.9], [4.36, 2.89, 50.78], [4.36, 1.3, 48.65], [2.18, 5.93, 48.68], [2.18, 4.4, 46.51], [4.36, 2.87, 46.51], [4.36, 1.32, 44.36], [2.18, 5.95, 44.36], [2.18, 4.4, 42.21], [4.36, 2.87, 42.21], [4.36, 1.32, 40.06], [2.18, 5.95, 40.06], [2.18, 4.4, 37.91], [4.36, 2.87, 37.91], [4.36, 1.3, 35.79], [2.18, 5.95, 35.75], [2.18, 4.41, 33.6], [4.36, 2.89, 33.67], [4.36, 1.38, 31.57], [2.18, 5.86, 31.38]], "relaxed_positions_A": [[4.36, 6.14, 7.64], [2.18, 4.61, 7.7], [4.36, 3.04, 7.27], [2.18, 3.11, 9.6], [4.36, 1.5, 9.64], [2.18, 0.03, 9.74], [0.0, 6.15, 11.87], [2.18, 4.62, 11.87], [4.36, 3.07, 11.82], [2.18, 3.08, 14.02], [0.0, 1.54, 14.02], [2.18, 0.0, 14.02], [0.0, 6.17, 16.2], [2.18, 4.63, 16.2], [0.0, 3.08, 16.2], [2.18, 3.08, 18.38], [0.0, 1.54, 18.38], [2.18, 0.0, 18.38], [0.0, 0.0, 20.56], [2.18, 4.63, 20.56], [0.0, 3.08, 20.56], [2.18, 3.08, 22.74], [0.0, 1.54, 22.74], [2.18, 0.0, 22.74], [0.0, 6.15, 24.9], [2.18, 4.62, 24.9], [4.36, 3.07, 24.93], [2.18, 3.07, 27.11], [0.0, 1.52, 27.12], [2.18, 0.0, 27.05], [0.0, 6.12, 29.22], [2.18, 4.66, 29.18], [4.36, 3.08, 29.33], [4.36, 0.88, 52.48], [2.18, 5.77, 53.25], [2.18, 4.45, 50.93], [4.36, 2.91, 50.82], [4.36, 1.32, 48.68], [2.18, 5.95, 48.71], [2.18, 4.41, 46.55], [4.36, 2.88, 46.55], [4.36, 1.33, 44.4], [2.18, 5.97, 44.4], [2.18, 4.41, 42.25], [4.36, 2.88, 42.25], [4.36, 1.33, 40.1], [2.18, 5.97, 40.1], [2.18, 4.41, 37.95], [4.36, 2.88, 37.95], [4.36, 1.31, 35.82], [2.18, 5.96, 35.79], [2.18, 4.44, 33.61], [4.36, 2.92, 33.7], [4.36, 1.4, 31.6], [2.18, 5.87, 31.39]], "largest_force_eV_per_A": 0.04}, "notes_on_the_results": {"warnings": ["Alone, the slab of ZrCoBi has states deep in its gap, as a face that isn't fully reconstructed does. Its bare levels, the dipole and the work may therefore be far from a real surface's, and so may the line-up where the crystals hardly bond."]}, "run_times": ["structure search with the learned potential PET-MAD and D3 (55 atoms): 141 s on 16 vCPUs (Intel Xeon).", "r²SCAN+rVV10 potentials and edges of a bulk crystal in our DFT code, 2 runs (2 to 3 atoms): 4 to 6 s each on 16 vCPUs (AMD EPYC).", "HSE06 band edges of a bulk crystal in our DFT code, 2 runs (2 to 3 atoms): 8 to 12 s each on 16 vCPUs (AMD EPYC, Intel Xeon).", "r²SCAN+rVV10 relaxation of a slab in our DFT code, 3 runs (22 to 55 atoms): 42 to 283 s each on 16 vCPUs (Intel Xeon).", "r²SCAN+rVV10 single point of a slab in our DFT code, 3 runs (22 to 55 atoms): 28 to 151 s each on 16 vCPUs (Intel Xeon)."]}